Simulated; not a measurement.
{"film": "amorphous In–Ga–Zn oxide (In:Ga:Zn = 3:1:2)", "defect": "one H in an oxygen vacancy", "series": "Single H atoms in oxygen vacancies in amorphous In–Ga–Zn oxide (In:Ga:Zn = 3:1:2), from site to site", "method": "Plane-wave PAW DFT in our DFT code, at the one k-point (¼, ¼, ¼) and at the film's own fixed lattice. r²SCAN found the structures, with the middle of a smooth cutoff at 330 eV in the searches and then at 540 eV. HSE06, DD-PBE0 and HISS are single points at those structures, at 510 eV. DD-PBE0 has 1/ε∞ = 0.26 of exact exchange, by the film's calculated ε∞, and HISS is a double range-separated hybrid. An even number of electrons was relaxed without spin, and then tested for a lower magnetic state in r²SCAN, but in the hybrids only at saddles with a narrow gap. \"HSE06, relaxed\" is no single point, but has each structure converged again in HSE06. At each charge DFT relaxed starting structures about the site, and for a full shell that stayed there a learned potential proposed more. The lowest form at the site was taken, which needn't be the lowest in the cell. Where hops were searched, it then settled, step by step, into any lower minimum that it reaches with its electrons kept, either over less than 0.2 eV or, if that minimum is no hop away, by a way no higher than its lowest hop. Values are for the settled form unless they say otherwise. Only forms with the H on metal were searched, and a hydroxyl beside trapped electrons may lie lower. Further electrons count as the defect's if a metal within 4.2 Å of the H has a good share of them, so their trap may be a new bond beside it. Some starts at −1 moved metals or an O by 1 to 3 Å to make room for one, and how fast such a form arises is unknown. The learned potential followed up only the first round of those starts, and only where that gave a new or lower form. A hop moves an O or H by over 1.5 Å to another site, or changes what an H is bonded to. It keeps any trapped electrons at every minimum and saddle on its way, and in r²SCAN has a barrier back of at least 0.15 eV. Its barrier is r²SCAN's highest saddle over the start, with no zero-point energy or correction for images. Where it has several, those within 0.1 eV of that one were tested too, and some lower ones, as where its prefactor is large. Its rate adds the waiting time over any of them that lengthens the wait by a quarter or more in some method. An untested one may still be the slowest. A rate is along that one way, and counts no time in any minimum but the start. A hop's end may fall further. A single hop may be undone, so these aren't the activation energies of diffusion. Climbing-image nudged elastic bands (NEBs) ran towards the likeliest neighbouring minima. A saddle was sought at each hump, and any that converged was relaxed down both sides, until saddles, or NEBs with no hump, joined the two ends, or a few rounds had run. The lowest hops found are given, with each sort of end in turn. Rates are from harmonic transition-state theory with quantum modes and no thermal expansion, times Skodje and Truhlar's tunnelling factor for a parabolic barrier. A prefactor is one saddle's rate divided by exp(−barrier/kT), so it includes the zero-point energy, which the barrier leaves out. Every method's rate has r²SCAN's prefactor, in which any other mode within 15 cm⁻¹ of zero counts as 15. The modes are the whole cell's, at the lower cutoff. Structures and charges are r²SCAN's. In, Ga and Zn count as bonded to O within 2.65, 2.35 and 2.5 Å, and to H within 2.45, 2.2 and 2.25. A bond to O is broken or made if it passes that by 0.15 Å on both sides. Coordinates are in Å from the O, the vacant site, the H or the middle of two H.", "film's_making": "The film is modelled by 7 cubic, periodic and stoichiometric cells of 168 atoms, with no surface and no hydrogen of their own. A learned potential cooled each from a melt, at 10 K/ps from 1,900 to 700 K, at no pressure. 1 more of this film's cells was dropped for beginning to crystallise. r²SCAN relaxed the cells to zero pressure, though a cube keeps a shear stress of about 1 GPa, and aged them: it put a vacancy (neutral, and +2) or a proton at each O, or a hydride beside each metal atom, relaxed, undid that and relaxed again, and kept any form that was over 0.04 eV lower with no O–O or metal–metal bond. A wider search can still find lower ones. A sputtered or ALD film isn't made so, and its structure may differ.", "known_errors": "At 34 sites r²SCAN's search was repeated with twice the effort and another seed. Of their 50 lowest barriers, 37 stayed within 0.05 eV. The rest moved by a median of 24%, and three several-fold, mostly as the defect began in another form. At the full cutoff and with opposite finite differences, 12 hops' r²SCAN prefactors moved by 0.08 of a decade (root mean square; 20%), but the harmonic approximation itself wasn't tested. Converged again in cells eight times as large, in r²SCAN at the lower cutoff, 61 barriers moved by 0.10 eV (root mean square; 12% of their mean), and most where the defect rearranges the film widely. Nine more had saddles whose filled level lay over r²SCAN's conduction edge or within 0.3 eV of it, and at least four of those ionised. Even with their electrons kept at the defect, the nine fell by 25% on average (17% in HSE06 at those structures), and two by over 75%. At the same structures, 31 r²SCAN barriers differed in VASP by 0.05 eV (root mean square; 6%). Against the RPA at the same structures, 36 barriers of defects with H were on average 12% lower in r²SCAN, and 7 to 8% in HSE06 and DD-PBE0, while HISS's scattered by 12%. For 24 of bare vacancies, the root mean square difference was 5% in HSE06 and DD-PBE0, 10% in r²SCAN and 14% in HISS.", "lab_check": "We found no measured barrier or rate that is known to be this defect's, so these values are unchecked. Models of films' anneals and transistors' drift that were built on like calculations have missed their tests against measurements.", "cell": {"atoms": "In36 Ga12 Zn24 O96", "side_Å": 12.93, "film's_density_g/cm³": 6.19}, "site": "cell 4, site 73 (In2GaZn), an O that was chosen at random, apart from its cell's others, but its defect then led to a lower form of the cell, in which it needn't be a typical one", "charges": [{"charge": "+1", "start": {"vacant_O_site_in_the_perfect_film": {"its_metals_(and_how_many_O_each_has)": "Zn at 1.98 Å (4 O), Ga at 2.01 Å (5 O), In at 2.08 Å (5 O), In at 2.18 Å (6 O)", "Bader_charge_e": -1.3, "electron's_potential_energy_over_the_mean_at_O_eV": -0.51}, "hydrogen_is": "H on metal", "hydrogen": [{"nearest_O_Å": 2.747, "its_metals": "In at 1.85 Å (4 O), In at 1.99 Å (5 O)", "Bader_charge_e": -0.47}]}, "search": "81 relaxations at neighbouring places, 52 NEBs and 62 saddles", "ionising": "It can give electrons to the conduction band, as it becomes a hydroxyl. In r²SCAN the lowest such way found has its top 2.42 eV over the start. That is only an upper bound, and has no rate, since the band lies well over its true edge at this k-point.", "hops": [{"hop": "H moves among the metals", "saddles_on_the_way": 4, "H_moves_Å": [2.98], "film's_change": {"furthest_move": "O by 2.29 Å", "move_over_0.5_Å": "8 O, 3 Zn and 2 Ga", "bonds_broken": "2 In–O, 1 Ga–O and 4 Zn–O", "bonds_made": "2 In–O, 2 Ga–O and 3 Zn–O"}, "saddle": {"its_unstable_mode_moves_most": "H", "hydrogen": [{"nearest_O_Å": 2.238, "its_metals": "In at 1.70 Å (4 O), Ga at 2.12 Å (5 O)", "Bader_charge_e": -0.36}], "atoms_within_3.5_Å_of_the_moving_H_xyz": "H 0.00 0.00 0.00; In 0.80 -1.50 -0.01; Ga -0.62 2.02 0.24; O -0.71 1.45 -1.55; O -1.06 0.99 1.76; In -2.01 -0.28 -1.44; O 1.31 1.93 1.23; O -1.21 -2.18 -0.95; O 1.36 -1.13 2.18; Ga -2.19 -0.41 1.82; O 1.81 -1.28 -1.94; In 0.75 0.90 3.02; O -3.35 -0.55 0.36; O -1.51 -2.10 2.30", "imaginary_wavenumber_cm⁻¹": 123}, "end": {"hydrogen_is": "H on metal", "hydrogen": [{"nearest_O_Å": 2.459, "its_metals": "In at 1.75 Å (5 O)", "Bader_charge_e": -0.38}]}, "end_over_the_start_eV": {"r²SCAN": 0.57, "HSE06": 0.53, "DD-PBE0": 0.54, "HISS": 0.59}, "barrier_eV": {"r²SCAN": 0.93, "HSE06": 0.88, "DD-PBE0": 0.9, "HISS": 1.0, "HSE06, relaxed": 0.87}, "barrier's_range_across_methods": {"eV": 0.13, "percent_of_their_mean": 14}, "zero-point_change_eV": 0.03, "rates": {"100 °C": {"prefactor_THz": 0.4, "log10_of_the_rate_per_second": {"r²SCAN": -0.9, "HSE06": -0.3, "DD-PBE0": -0.5, "HISS": -1.9, "HSE06, relaxed": -0.1}, "range_in_decades": 1.7, "H's_rate_over_D's": 1.0}, "250 °C": {"prefactor_THz": 0.48, "log10_of_the_rate_per_second": {"r²SCAN": 2.7, "HSE06": 3.2, "DD-PBE0": 3.1, "HISS": 2.1, "HSE06, relaxed": 3.3}, "range_in_decades": 1.2, "H's_rate_over_D's": 1.0}, "400 °C": {"prefactor_THz": 0.53, "log10_of_the_rate_per_second": {"r²SCAN": 4.8, "HSE06": 5.1, "DD-PBE0": 5.0, "HISS": 4.3, "HSE06, relaxed": 5.2}, "range_in_decades": 1.0, "H's_rate_over_D's": 1.0}}, "notes": ["At the end, relaxing in HSE06 led to another structure, with a move of 0.9 Å, so that has no value."]}, {"hop": "from H on metal to a hydroxyl", "saddles_on_the_way": 1, "H_moves_Å": [2.69], "film's_change": {"furthest_move": "O by 0.99 Å", "move_over_0.5_Å": "2 O, 1 In and 1 Zn", "bonds_broken": "3 In–O and 2 Zn–O", "bonds_made": "1 In–O"}, "saddle": {"its_unstable_mode_moves_most": "H", "hydrogen": [{"nearest_O_Å": 1.459, "its_metals": "In at 1.87 Å (3 O), In at 2.15 Å (5 O)", "Bader_charge_e": -0.05}], "atoms_within_3.5_Å_of_the_moving_H_xyz": "H 0.00 0.00 0.00; O -0.14 1.27 -0.71; In 1.05 -1.34 0.78; In -1.95 -0.63 -0.66; Ga -0.12 2.07 0.97; O -0.78 -0.94 -2.31; O 2.14 -1.11 -1.22; O -0.57 1.09 2.47; In 1.00 0.02 -2.71; Ga -1.71 -0.29 2.60; O -2.91 -0.27 1.22; O 1.73 2.00 1.91; O 1.72 -0.93 2.85; O -3.07 1.04 -1.25", "imaginary_wavenumber_cm⁻¹": 1051}, "end": {"hydrogen_is": "a hydroxyl", "hydrogen": [{"nearest_O_Å": 0.975, "next_O_Å": 2.11, "between_those_O_Å": 2.97, "nearest_O's_metals": "Ga at 1.89 Å (5 O)", "Bader_charge_e": 0.56}], "trapped_electrons": {"of_the_highest_filled_level": "In with 3 O has 18% (and gains 0.70 e), In with 4 O has 12% (and gains 0.43 e)", "closest_of_those_metals": "In–In at 2.92 Å, against 3.71 in the perfect film"}}, "end_over_the_start_eV": {"r²SCAN": -0.03, "HSE06": -0.14, "DD-PBE0": -0.13, "HISS": -0.05, "HSE06, relaxed": -0.13}, "barrier_eV": {"r²SCAN": 1.12, "HSE06": 1.14, "DD-PBE0": 1.16, "HISS": 1.27, "HSE06, relaxed": 1.13}, "barrier's_range_across_methods": {"eV": 0.15, "percent_of_their_mean": 13}, "zero-point_change_eV": -0.04, "rates": {"100 °C": {"prefactor_THz": 120.0, "log10_of_the_rate_per_second": {"r²SCAN": -1.1, "HSE06": -1.3, "DD-PBE0": -1.6, "HISS": -3.1, "HSE06, relaxed": -1.2}, "range_in_decades": 2.0, "H's_rate_over_D's": 2.6}, "250 °C": {"prefactor_THz": 65.0, "log10_of_the_rate_per_second": {"r²SCAN": 3.0, "HSE06": 2.8, "DD-PBE0": 2.7, "HISS": 1.6, "HSE06, relaxed": 2.9}, "range_in_decades": 1.4, "H's_rate_over_D's": 1.9}, "400 °C": {"prefactor_THz": 51.0, "log10_of_the_rate_per_second": {"r²SCAN": 5.3, "HSE06": 5.2, "DD-PBE0": 5.0, "HISS": 4.2, "HSE06, relaxed": 5.3}, "range_in_decades": 1.1, "H's_rate_over_D's": 1.6}}}, {"hop": "from H on metal to a hydroxyl", "saddles_on_the_way": 2, "H_moves_Å": [2.54], "film's_change": {"furthest_move": "In by 1.39 Å", "move_over_0.5_Å": "1 In and 1 O", "bonds_broken": "2 In–O", "bonds_made": "3 In–O"}, "saddle": {"its_unstable_mode_moves_most": "H", "hydrogen": [{"nearest_O_Å": 1.719, "its_metals": "In at 1.82 Å (4 O)", "Bader_charge_e": -0.1}], "atoms_within_3.5_Å_of_the_moving_H_xyz": "H 0.00 0.00 0.00; O 1.35 -0.08 -1.06; In -0.09 -0.76 1.66; In -2.34 0.76 -0.27; O -0.94 2.48 -0.37; In 0.23 1.12 -2.48; O 1.54 -1.86 1.32; O -1.66 0.43 -2.20; In 2.57 -1.81 -0.46; O -0.93 -3.03 1.06; Zn 3.04 1.08 -1.05", "imaginary_wavenumber_cm⁻¹": 954}, "end": {"hydrogen_is": "a hydroxyl", "hydrogen": [{"nearest_O_Å": 0.968, "next_O_Å": 2.42, "between_those_O_Å": 2.92, "nearest_O's_metals": "Zn at 2.14 Å (5 O), In at 2.25 Å (6 O), In at 2.29 Å (5 O)", "Bader_charge_e": 0.53}], "trapped_electrons": {"of_the_highest_filled_level": "In with 4 O has 23% (and gains 0.79 e), In with 5 O has 10% (and gains 0.30 e)", "closest_of_those_metals": "In–In at 2.99 Å, against 3.71 in the perfect film"}}, "end_over_the_start_eV": {"r²SCAN": -0.64, "HSE06": -0.72, "DD-PBE0": -0.71, "HISS": -0.62}, "barrier_eV": {"r²SCAN": 1.19, "HSE06": 1.3, "DD-PBE0": 1.32, "HISS": 1.51, "HSE06, relaxed": 1.28}, "barrier's_range_across_methods": {"eV": 0.31, "percent_of_their_mean": 24}, "zero-point_change_eV": -0.08, "rates": {"100 °C": {"prefactor_THz": 490.0, "log10_of_the_rate_per_second": {"r²SCAN": -1.4, "HSE06": -2.8, "DD-PBE0": -3.1, "HISS": -5.7, "HSE06, relaxed": -2.6}, "range_in_decades": 4.3, "H's_rate_over_D's": 2.4}, "250 °C": {"prefactor_THz": 260.0, "log10_of_the_rate_per_second": {"r²SCAN": 2.9, "HSE06": 1.9, "DD-PBE0": 1.7, "HISS": -0.1, "HSE06, relaxed": 2.1}, "range_in_decades": 3.0, "H's_rate_over_D's": 1.8}, "400 °C": {"prefactor_THz": 200.0, "log10_of_the_rate_per_second": {"r²SCAN": 5.4, "HSE06": 4.6, "DD-PBE0": 4.4, "HISS": 3.0, "HSE06, relaxed": 4.7}, "range_in_decades": 2.4, "H's_rate_over_D's": 1.6}}, "notes": ["At the end, relaxing in HSE06 led to another structure, with a move of 0.5 Å, so that has no value."]}]}], "note_on_the_runs": "A run of rough relaxations has up to four, with the time of all and the steps of the longest.", "run_times": ["rough r²SCAN relaxations of a search, in our DFT code, 31 runs (168 atoms): 332 to 884 s each on 8 vCPUs (AMD EPYC, Intel Xeon).", "rough r²SCAN bands, with their saddles and descents, in our DFT code, 52 runs (168 atoms): 152 to 1,861 s each on 8 vCPUs (AMD EPYC).", "r²SCAN saddle search and single point, in our DFT code, 4 runs (168 atoms): 313 to 789 s each on 8 vCPUs (AMD EPYC).", "single points in HSE06, DD-PBE0, HISS, with the search for lower states, in our DFT code, 6 runs (168 atoms): 42 to 52 s each on one H200.", "HSE06 saddle search and single point, in our DFT code, 3 runs (168 atoms): 38 to 77 s each on one H200.", "r²SCAN relaxation and single point, in our DFT code, 3 runs (168 atoms): 294 to 340 s each on 8 vCPUs (AMD EPYC).", "HSE06 relaxation and single point, in our DFT code, 3 runs (168 atoms): 24 to 37 s each on one H200.", "the whole cell's rough r²SCAN force constants, by finite differences, in our DFT code, 4 runs (168 atoms): 172 to 227 s each on one H200."]}